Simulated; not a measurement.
{"formula": "FrYMnTe3", "space_group": "Cmcm", "property": "altermagnetism and spin splitting", "method": {"name": "r²SCAN+rVV10", "program": "dft", "known_error": "Its classing of a given order agreed with a second analysis for all 137 antiferromagnets in our tests, so it is as sure as the calculated order and structure."}, "notes": ["In the calculated order, spins are opposed in all of the Mn–Mn pairs at 4.43 Å and in none at 6.02 Å. The real crystal's pattern can be another.", "The values leave out spin–orbit coupling.", "The remaining notes are on the crystal's structure and ground state.", "Nearly all the compounds of Fr from which the hull is built are copies of like elements' compounds, so a missing competing phase is likelier than usual.", "Without a U, the gap in r²SCAN+rVV10 of a compound with moments on an open d shell can be several times too narrow.", "With spin–orbit coupling a gap in r²SCAN+rVV10 is usually too narrow, so it needn't be nearer the real one than the gap without.", "r²SCAN+rVV10 can choose the wrong magnetic order, or give one to a crystal that really has none."], "caution": "The crystal's structure or ground state is in some doubt; see the notes after the results.", "structure": {"cell": {"a": 4.432, "b": 17.061, "c": 11.729}, "sites": [["Fr", "4c", 0, 0.257, 0.25], ["Y", "4a", 0, 0, 0], ["Mn", "4c", 0, 0.5399, 0.25], ["Te", "4c", 0, 0.9438, 0.25], ["Te", "8f", 0, 0.3787, 0.5533]], "relaxed_in": "r²SCAN+rVV10", "starting_structure": "a guess, made by putting other elements into a structure that a learned potential had relaxed, and scaling its cell"}, "values": {"is_altermagnet": false, "largest_spin_moment_within_a_sphere_μB": 4.27}, "ground_state": {"method": "r²SCAN+rVV10", "program": "dft", "energy_above_hull_meV_per_atom": 0, "magnetic_order": "antiferromagnetic"}, "notes_on_the_results": {"notes": ["It isn't an altermagnet, since a translation takes one spin's atoms to the other's, which makes the two spins' bands the same at every k-point. None of the orders that were searched is one.", "The remaining notes are on the crystal's structure and ground state.", "The ground state's band edges weren't searched for again with spin–orbit coupling, so its gap with that may be too wide."]}}